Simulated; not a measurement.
{"formula": "Tc8N", "space_group": "P-3m1", "property": "plasma frequency and Fermi velocity", "method": {"name": "r²SCAN", "program": "The DFT code and BoltzTraP2 26.3.1", "known_error": "In our tests on 28 metals, its plasma frequencies missed the measured ones by 13% in the median and were mostly too high, most of all in the magnets Fe and FeSn, at 1.7 and 2.6 times the measured."}, "notes": ["BoltzTraP2 interpolated the bands from 1456 irreducible k-points. The sums over the Fermi surface are at 300 K, without spin–orbit coupling. The plasma frequency is Drude's, unscreened. All electrons are taken to have one mean free path λ, which isn't calculated. Correlations that make electrons heavier are left out."], "structure": {"cell": {"a": 5.599, "c": 4.418}, "sites": [["Tc", "2d", "1/3", "2/3", 0.2448], ["Tc", "6i", 0.1759, 0.8241, 0.7454], ["N", "1a", 0, 0, 0]], "relaxed_in": "r²SCAN", "starting_structure": "a guess, made by putting other elements into another crystal's structure, and relaxing or resizing it with learned potentials"}, "values": {"plasma_frequency_eV": 5.16, "rms_fermi_velocity_1e5_m_per_s": 4.27, "resistivity_times_mean_free_path_1e-16_ohm_m2": 8.44, "lowest_plasma_frequency_eV": 4.8, "highest_plasma_frequency_eV": 5.81, "resistivity_times_mean_free_path_along_best_axis_1e-16_ohm_m2": 6.94, "resistivity_times_mean_free_path_along_worst_axis_1e-16_ohm_m2": 9.45}, "ground_state": {"method": "r²SCAN", "program": "dft", "energy_above_hull_meV_per_atom": 12, "magnetic_order": "none"}, "notes_on_the_results": {"notes": ["The plasma frequency is 4.80 eV in the ab plane and 5.81 along c, with a root mean square of 5.16. On their own k-mesh, these sums have 0.74 states per eV and atom at the Fermi level.", "The resistivity times λ is 9.45 × 10⁻¹⁶ Ω m² in the ab plane and 6.94 along c, with a harmonic mean of 8.44."]}, "run_times": {"this_property": ["r²SCAN single point with band energies (9 atoms, 432 k-points, bands at 92 k-points): 16 s on 4 vCPUs (Intel Xeon).", "r²SCAN single point with band energies, 7 runs (9 atoms, 432 k-points): from 6 s (bands at 223 k-points) to 20 s (bands at 728 k-points) on 16 vCPUs, summing to 93 s.", "BoltzTraP2, band interpolation and Boltzmann transport, 4 runs (9 atoms): from 7 s (9 bands, 92 irreducible k-points) to 20 s (10 bands, 1,456 irreducible k-points) on 4 vCPUs (AMD EPYC), summing to 46 s.", "Together these used 29 vCPU-minutes."]}}